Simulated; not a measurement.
{"material": "Pnma GeS(100) on F-43m ErNiSb(110)", "family": "junctions of semiconductors and insulators", "design": {"substrate": "ErNiSb", "film": "GeS", "fit": 1}, "method": "One abrupt interface between two stoichiometric slabs in vacuum, at 0 K, with the film strained to the substrate. Indices are on the axes of each space group's standard setting. Each crystal was relaxed beforehand in r²SCAN+rVV10 in VASP. The learned potential PET-MAD ranked its faces and endings, and with D3 chose the arrangement, and but for magnetic metals and some other magnets set the film's thinning and inner displacements and each slab's far face, which DFT holds as they are. r²SCAN+rVV10 in our DFT code (PAW, 480 eV, dipole correction) relaxed up to 6 Å on each side of the interface, and the same atoms of each slab alone, for up to three pairs of endings. The values are those of the pair with the highest work of separation less the cost of its two cuts, which is the potential's less what the bare slabs gain in DFT. Band edges are those of the unstrained bulk crystals in HSE06, plus any spin–orbit shift from r²SCAN in VASP, lined up by the atoms' potentials in each slab's middle, and followed to the interface along any field there.", "check_against_measurements": {"summary": "The valence offsets were compared with published measurements on 103 pairs, whatever face was measured, and the conduction offsets on 40, many of them derived from measured gaps. They were 0.91 and 0.93 eV off (root mean square). Half of the valence offsets were within 0.38 eV, but 19 missed by over 1 eV, and the worst by 3.9 eV. Sorted afterwards, those with a face that is said to be made neutral by a partly filled plane, or with a warning of a field, did no better than predicting no change, and those with a gap of over 6 eV were about 1.2 eV off. The work and the dipole are unchecked. About a fifth of the library was added after this comparison: most of its magnets, ordered alloys and semimetals, every crystal of over 24 atoms, and those with Pr, Nd or a noble gas.", "properties": {"valence offset": {"bar": "missed, with a mean error in a change of 0.92 eV, against a bar of 0.35 and 1.76 for predicting no change", "least_change_taken_as_resolved": "0.95 eV"}, "conduction offset": {"bar": "missed, with a mean error in a change of 0.70 eV, against a bar of 0.35 and 1.42 for predicting no change", "least_change_taken_as_resolved": "0.95 eV"}}}, "known_limit": "Where our DFT code holds a lanthanide's 4f shell in the core, it uses pslibrary's PAW files with an added f projector. That projector was set by agreement with VASP, so a repeat in VASP isn't wholly independent.", "warnings": ["The 4f electrons of Er are held in the core, as for a trivalent atom, by pslibrary's PAW files with an added f projector that was set by agreement with VASP.", "Nothing tests how far the two crystals would react in time, or whether this interface could be grown. Other faces, endings or oxygen contents can give very different values."], "substrate": {"formula": "ErNiSb", "space_group": "F-43m", "lattice_lengths_A": [6.252, 6.252, 6.252], "face": "(110)", "cells_in_the_ending": 1, "outer_planes_before_relaxing": "ErNiSb, ErNiSb at 2.2 Å", "on_the_relaxed_bare_face": "each element's outermost atom lies at a depth of 0.0 Å for Sb, 0.1 Å for Er and 0.3 Å for Ni", "hse06_gap_eV": 0.4, "r2scan_rvv10_gap_without_spin_orbit_coupling_eV": 0.38, "spin_orbit_coupling_included": true, "bare_ionisation_energy_eV": 3.89, "bare_electron_affinity_eV": 3.5}, "film": {"formula": "GeS", "space_group": "Pnma", "lattice_lengths_A": [10.519, 3.602, 4.409], "face": "(100)", "cells_in_the_ending": 1, "outer_planes_before_relaxing": "GeS, GeS at 2.5 Å", "on_the_relaxed_bare_face": "each element's outermost atom lies at a depth of 0.0 Å for Ge and 0.3 Å for S", "note": "The lattice lengths are the unstrained crystal's, and the bare levels the strained film's.", "hse06_gap_eV": 1.69, "r2scan_rvv10_gap_without_spin_orbit_coupling_eV": 1.3, "spin_orbit_coupling_included": true, "bare_ionisation_energy_eV": 5.19, "bare_electron_affinity_eV": 3.51}, "fit": "5 cells of GeS(100) on 3 of ErNiSb(110), with [001] along [1-10], in 82.9 Å² and 190 atoms; the film is strained by +4.1% and +0.3% in the plane and −1.0% along its normal", "values": {"valence_offset_eV": -1.28, "conduction_offset_eV": 0.01, "work_of_separation_J_per_m2": 1.14, "shortest_distance_across_A": 2.28, "interface_dipole_eV": 0.02, "alignment": "between types I and II, as the two conduction edges are nearly level"}, "standard_errors": {}, "definitions": {"valence_offset_eV": "The film's valence edge less the substrate's.", "conduction_offset_eV": "The film's conduction edge less the substrate's.", "work_of_separation_J_per_m2": "The energy to part the interface into two relaxed slabs, with the film still strained.", "shortest_distance_across_A": "The shortest distance between an atom of the substrate and one of the film.", "interface_dipole_eV": "How far joining raises the film's levels against the substrate's, from where a common vacuum level puts them."}, "search": ["the learned potential PET-MAD, with D3's dispersion, relaxed 32 placings, and has a work of separation of 1.16 J/m² for this one", "ErNiSb ends, before relaxing and in one cell of its face, in ErNiSb, ErNiSb at 2.2 Å", "GeS ends, before relaxing and in one cell of its face, in GeS, GeS at 2.5 Å", "the potential has no spin, and was given Y in place of Er"], "other_endings": [], "bonding": "shortest distance across 2.28 Å (Ge–Ni, the film's atom first); contacts within 1.17 times their covalent radii and 0.7 Å of both atoms' shortest: Ge–Ni 3.6 per nm² at 2.28–2.44 Å, S–Ni 1.2 per nm² at 2.33 Å, S–Er 3.6 per nm² at 2.68–2.84 Å, Ge–Sb 2.4 per nm² at 2.93–2.94 Å, Ge–Er 1.2 per nm² at 3.01 Å", "structure": {"cell_A": [[4.421, 0.0, 0.0], [0.0, 18.755, 0.0], [0.0, 0.0, 60.48]], "symbols": "Er Ni Sb Er Ni Sb Er Ni Sb Er Ni Sb Er Ni Sb Er Ni Sb Er Ni Sb Er Ni Sb Er Ni Sb Er Ni Sb Er Ni Sb Er Ni Sb Er Ni Sb Er Ni Sb Er Ni Sb Er Ni Sb Er Ni Sb Er Ni Sb Er Ni Sb Er Ni Sb Er Ni Sb Er Ni Sb Er Ni Sb Er Ni Sb Er Ni Sb Er Ni Sb Er Ni Sb Er Ni Sb Er Ni Sb Er Ni Sb Ge S S Ge Ge S S Ge Ge S S Ge Ge S S Ge Ge S S Ge Ge S S Ge Ge S S Ge Ge S S Ge Ge S S Ge Ge S S Ge Ge S S Ge Ge S S Ge Ge S S Ge Ge S S Ge Ge S S Ge Ge S S Ge Ge S S Ge Ge S S Ge Ge S S Ge Ge S S Ge Ge S S Ge Ge S S Ge Ge S S Ge Ge S S Ge Ge S S Ge", "substrate_atoms": 90, "positions_from_the_learned_potential_A": [[2.21, 3.18, 7.14], [4.42, 1.49, 7.34], [2.21, 0.06, 7.09], [0.0, 0.0, 9.41], [2.21, 4.66, 9.41], [4.42, 3.14, 9.39], [2.21, 3.13, 11.65], [0.0, 1.56, 11.65], [2.21, 0.0, 11.65], [0.0, 6.25, 13.86], [2.21, 4.69, 13.86], [0.0, 3.13, 13.86], [2.21, 3.13, 16.07], [0.0, 1.56, 16.07], [2.21, 0.0, 16.07], [0.0, 0.0, 18.28], [2.21, 4.69, 18.28], [0.0, 3.13, 18.28], [2.21, 3.13, 20.49], [0.0, 1.56, 20.49], [2.21, 0.0, 20.49], [4.42, 0.0, 22.77], [2.2, 4.69, 22.73], [4.41, 3.11, 22.74], [2.18, 3.16, 24.98], [4.4, 1.54, 25.01], [2.21, 0.04, 25.08], [0.03, 0.12, 27.51], [2.12, 4.69, 27.3], [4.34, 3.19, 27.13], [2.21, 9.43, 7.14], [4.42, 7.75, 7.34], [2.21, 6.31, 7.09], [0.0, 6.25, 9.41], [2.21, 10.91, 9.41], [4.42, 9.39, 9.39], [2.21, 9.38, 11.65], [0.0, 7.81, 11.65], [2.21, 6.25, 11.65], [0.0, 12.5, 13.86], [2.21, 10.94, 13.86], [0.0, 9.38, 13.86], [2.21, 9.38, 16.07], [0.0, 7.81, 16.07], [2.21, 6.25, 16.07], [0.0, 6.25, 18.28], [2.21, 10.94, 18.28], [0.0, 9.38, 18.28], [2.21, 9.38, 20.49], [0.0, 7.81, 20.49], [2.21, 6.25, 20.49], [4.42, 6.24, 22.76], [2.22, 10.94, 22.71], [0.01, 9.36, 22.71], [2.23, 9.4, 24.9], [0.01, 7.8, 25.0], [2.21, 6.28, 25.06], [4.4, 6.32, 27.4], [2.27, 10.99, 27.14], [0.06, 9.48, 27.09], [2.21, 15.68, 7.14], [4.42, 14.0, 7.34], [2.21, 12.56, 7.09], [0.0, 12.5, 9.41], [2.21, 17.17, 9.41], [4.42, 15.64, 9.39], [2.21, 15.63, 11.65], [0.0, 14.07, 11.65], [2.21, 12.5, 11.65], [0.0, 18.75, 13.86], [2.21, 17.19, 13.86], [0.0, 15.63, 13.86], [2.21, 15.63, 16.07], [0.0, 14.07, 16.07], [2.21, 12.5, 16.07], [0.0, 12.5, 18.28], [2.21, 17.19, 18.28], [0.0, 15.63, 18.28], [2.21, 15.63, 20.49], [0.0, 14.07, 20.49], [2.21, 12.5, 20.49], [0.02, 12.5, 22.73], [2.21, 17.21, 22.7], [4.42, 15.62, 22.7], [2.21, 15.66, 24.89], [0.01, 14.06, 24.93], [2.25, 12.55, 25.01], [0.13, 12.71, 27.4], [2.18, 17.16, 27.2], [4.39, 15.73, 27.04], [3.97, 3.64, 53.39], [1.13, 1.77, 53.1], [3.36, 3.64, 51.08], [1.78, 1.77, 50.79], [0.73, 3.63, 48.14], [3.58, 1.76, 47.84], [1.36, 3.64, 45.8], [2.94, 1.76, 45.5], [4.07, 3.68, 42.93], [1.22, 1.8, 42.63], [3.43, 3.67, 40.59], [1.86, 1.8, 40.3], [0.73, 3.63, 37.72], [3.58, 1.76, 37.43], [1.36, 3.64, 35.39], [2.94, 1.76, 35.09], [4.21, 3.61, 32.6], [1.34, 1.69, 32.27], [3.57, 3.37, 30.3], [1.91, 1.68, 29.95], [3.97, 7.39, 53.39], [1.13, 5.52, 53.1], [3.36, 7.39, 51.08], [1.78, 5.52, 50.79], [0.73, 7.38, 48.14], [3.58, 5.51, 47.84], [1.36, 7.39, 45.8], [2.94, 5.51, 45.5], [4.07, 7.43, 42.93], [1.22, 5.55, 42.63], [3.43, 7.42, 40.59], [1.86, 5.55, 40.3], [0.73, 7.38, 37.72], [3.58, 5.51, 37.43], [1.36, 7.39, 35.39], [2.94, 5.51, 35.09], [4.24, 7.25, 32.25], [1.38, 5.38, 31.95], [3.64, 6.95, 29.91], [2.21, 5.16, 29.6], [3.97, 11.14, 53.39], [1.13, 9.27, 53.1], [3.36, 11.15, 51.08], [1.78, 9.27, 50.79], [0.73, 11.13, 48.14], [3.58, 9.26, 47.84], [1.36, 11.14, 45.8], [2.94, 9.26, 45.5], [4.07, 11.18, 42.93], [1.22, 9.3, 42.63], [3.43, 11.17, 40.59], [1.86, 9.3, 40.3], [0.73, 11.13, 37.72], [3.58, 9.26, 37.43], [1.36, 11.14, 35.39], [2.94, 9.26, 35.09], [4.23, 10.89, 32.72], [1.18, 9.26, 31.91], [2.79, 11.76, 29.24], [2.28, 9.36, 29.02], [3.97, 14.89, 53.39], [1.13, 13.02, 53.1], [3.36, 14.9, 51.08], [1.78, 13.02, 50.79], [0.73, 14.88, 48.14], [3.58, 13.01, 47.84], [1.36, 14.89, 45.8], [2.94, 13.01, 45.5], [4.07, 14.93, 42.93], [1.22, 13.05, 42.63], [3.43, 14.92, 40.59], [1.86, 13.05, 40.3], [0.73, 14.88, 37.72], [3.58, 13.01, 37.43], [1.36, 14.89, 35.39], [2.94, 13.01, 35.09], [3.98, 14.99, 32.6], [1.08, 13.07, 32.14], [3.22, 15.04, 30.23], [1.39, 13.59, 29.9], [3.97, 18.64, 53.39], [1.13, 16.77, 53.1], [3.36, 18.65, 51.08], [1.78, 16.77, 50.79], [0.73, 18.64, 48.14], [3.58, 16.76, 47.84], [1.36, 18.64, 45.8], [2.94, 16.76, 45.5], [4.07, 18.68, 42.93], [1.22, 16.8, 42.63], [3.43, 18.68, 40.59], [1.86, 16.8, 40.3], [0.73, 18.64, 37.72], [3.58, 16.76, 37.43], [1.36, 18.64, 35.39], [2.94, 16.76, 35.09], [4.19, 18.59, 32.67], [1.15, 16.77, 32.13], [3.61, 18.72, 30.22], [2.16, 17.02, 29.47]], "relaxed_positions_A": [[2.21, 3.18, 7.14], [4.42, 1.49, 7.34], [2.21, 0.06, 7.09], [0.0, 0.0, 9.41], [2.21, 4.66, 9.41], [4.42, 3.14, 9.39], [2.21, 3.13, 11.65], [0.0, 1.56, 11.65], [2.21, 0.0, 11.65], [0.0, 6.25, 13.86], [2.21, 4.69, 13.86], [0.0, 3.13, 13.86], [2.21, 3.13, 16.07], [0.0, 1.56, 16.07], [2.21, 0.0, 16.07], [0.0, 0.0, 18.28], [2.21, 4.69, 18.28], [0.0, 3.13, 18.28], [2.21, 3.13, 20.49], [0.0, 1.56, 20.49], [2.21, 0.0, 20.49], [4.41, -0.01, 22.74], [2.2, 4.7, 22.72], [4.4, 3.11, 22.71], [2.17, 3.14, 24.93], [4.39, 1.52, 24.95], [2.19, 0.03, 25.02], [-0.01, 0.08, 27.37], [2.09, 4.71, 27.21], [4.34, 3.16, 27.07], [2.21, 9.43, 7.14], [4.42, 7.75, 7.34], [2.21, 6.31, 7.09], [0.0, 6.25, 9.41], [2.21, 10.91, 9.41], [4.42, 9.39, 9.39], [2.21, 9.38, 11.65], [0.0, 7.81, 11.65], [2.21, 6.25, 11.65], [0.0, 12.5, 13.86], [2.21, 10.94, 13.86], [0.0, 9.38, 13.86], [2.21, 9.38, 16.07], [0.0, 7.81, 16.07], [2.21, 6.25, 16.07], [0.0, 6.25, 18.28], [2.21, 10.94, 18.28], [0.0, 9.38, 18.28], [2.21, 9.38, 20.49], [0.0, 7.81, 20.49], [2.21, 6.25, 20.49], [4.41, 6.24, 22.74], [2.22, 10.94, 22.69], [0.0, 9.36, 22.68], [2.22, 9.39, 24.85], [-0.01, 7.79, 24.93], [2.18, 6.27, 25.01], [4.37, 6.29, 27.29], [2.25, 10.99, 27.09], [0.04, 9.45, 27.0], [2.21, 15.68, 7.14], [4.42, 14.0, 7.34], [2.21, 12.56, 7.09], [0.0, 12.5, 9.41], [2.21, 17.17, 9.41], [4.42, 15.64, 9.39], [2.21, 15.63, 11.65], [0.0, 14.07, 11.65], [2.21, 12.5, 11.65], [0.0, 18.75, 13.86], [2.21, 17.19, 13.86], [0.0, 15.63, 13.86], [2.21, 15.63, 16.07], [0.0, 14.07, 16.07], [2.21, 12.5, 16.07], [0.0, 12.5, 18.28], [2.21, 17.19, 18.28], [0.0, 15.63, 18.28], [2.21, 15.63, 20.49], [0.0, 14.07, 20.49], [2.21, 12.5, 20.49], [0.01, 12.5, 22.7], [2.2, 17.21, 22.7], [4.41, 15.63, 22.68], [2.19, 15.63, 24.85], [-0.0, 14.04, 24.86], [2.24, 12.52, 24.93], [0.1, 12.67, 27.23], [2.14, 17.16, 27.12], [4.37, 15.71, 26.98], [3.99, 3.64, 53.2], [1.15, 1.77, 52.91], [3.38, 3.64, 50.9], [1.8, 1.77, 50.6], [0.75, 3.63, 47.95], [3.6, 1.76, 47.65], [1.39, 3.64, 45.61], [2.96, 1.76, 45.31], [4.09, 3.68, 42.74], [1.25, 1.8, 42.44], [3.46, 3.67, 40.4], [1.88, 1.8, 40.11], [0.75, 3.63, 37.53], [3.6, 1.76, 37.24], [1.39, 3.64, 35.2], [2.96, 1.76, 34.9], [4.26, 3.61, 32.53], [1.37, 1.7, 32.2], [3.62, 3.38, 30.24], [1.98, 1.72, 29.81], [3.99, 7.39, 53.2], [1.15, 5.52, 52.91], [3.38, 7.39, 50.9], [1.8, 5.52, 50.6], [0.75, 7.38, 47.95], [3.6, 5.51, 47.65], [1.39, 7.39, 45.61], [2.96, 5.51, 45.31], [4.09, 7.43, 42.74], [1.25, 5.55, 42.44], [3.46, 7.42, 40.4], [1.88, 5.55, 40.11], [0.75, 7.38, 37.53], [3.6, 5.51, 37.24], [1.39, 7.39, 35.2], [2.96, 5.51, 34.9], [4.28, 7.25, 32.16], [1.42, 5.38, 31.87], [3.73, 6.93, 29.83], [2.26, 5.18, 29.5], [3.99, 11.14, 53.2], [1.15, 9.27, 52.91], [3.38, 11.15, 50.9], [1.8, 9.27, 50.6], [0.75, 11.13, 47.95], [3.6, 9.26, 47.65], [1.39, 11.14, 45.61], [2.96, 9.26, 45.31], [4.09, 11.18, 42.74], [1.25, 9.3, 42.44], [3.46, 11.17, 40.4], [1.88, 9.3, 40.11], [0.75, 11.13, 37.53], [3.6, 9.26, 37.24], [1.39, 11.14, 35.2], [2.96, 9.26, 34.9], [4.33, 10.92, 32.7], [1.25, 9.28, 31.86], [2.93, 11.74, 29.19], [2.24, 9.38, 28.93], [3.99, 14.89, 53.2], [1.15, 13.02, 52.91], [3.38, 14.9, 50.9], [1.8, 13.02, 50.6], [0.75, 14.88, 47.95], [3.6, 13.01, 47.65], [1.39, 14.89, 45.61], [2.96, 13.01, 45.31], [4.09, 14.93, 42.74], [1.25, 13.05, 42.44], [3.46, 14.93, 40.4], [1.88, 13.05, 40.11], [0.75, 14.88, 37.53], [3.6, 13.01, 37.24], [1.39, 14.89, 35.2], [2.96, 13.01, 34.9], [4.04, 15.0, 32.46], [1.13, 13.05, 32.05], [3.29, 15.03, 30.14], [1.49, 13.52, 29.77], [3.99, 18.65, 53.2], [1.15, 16.77, 52.91], [3.38, 18.65, 50.9], [1.8, 16.77, 50.6], [0.75, 18.64, 47.95], [3.6, 16.77, 47.65], [1.39, 18.64, 45.61], [2.96, 16.76, 45.31], [4.09, 18.68, 42.74], [1.25, 16.8, 42.44], [3.46, 18.68, 40.4], [1.88, 16.81, 40.11], [0.75, 18.64, 37.53], [3.6, 16.77, 37.24], [1.39, 18.64, 35.2], [2.96, 16.76, 34.9], [4.25, 18.62, 32.52], [1.21, 16.78, 31.95], [3.66, 18.74, 30.11], [2.17, 17.04, 29.4]], "largest_force_eV_per_A": 0.059}, "run_times": ["structure search with the learned potential PET-MAD and D3 (190 atoms): 338 s on 16 vCPUs (AMD EPYC).", "r²SCAN+rVV10 potentials and edges of a bulk crystal in our DFT code, 2 runs (3 to 8 atoms): 5 to 6 s each on 16 vCPUs (AMD EPYC, Intel Xeon).", "HSE06 band edges of a bulk crystal in our DFT code (3 atoms): 26 s on 16 vCPUs (AMD EPYC).", "HSE06 band edges of a bulk crystal in our DFT code (8 atoms): 6 s on 16 vCPUs (AMD EPYC).", "r²SCAN+rVV10 relaxation of a slab in our DFT code, 3 runs (90 to 190 atoms): 233 to 3,161 s each on 16 vCPUs (Intel Xeon).", "r²SCAN+rVV10 single point of a slab in our DFT code (190 atoms): 443 s on 60 vCPUs (Intel Xeon).", "r²SCAN+rVV10 single point of a slab in our DFT code, 2 runs (90 to 100 atoms): 122 s each on 16 vCPUs (AMD EPYC, Intel Xeon)."]}